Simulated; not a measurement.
{"material": "C2/m As₂Te₃(001) on Immm Sr₂PdO₃(001)", "family": "junctions of semiconductors and insulators", "design": {"substrate": "Sr2PdO3", "film": "As2Te3", "fit": 1}, "method": "One abrupt interface between two stoichiometric slabs in vacuum, at 0 K, with the film strained to the substrate. Indices are on the axes of each space group's standard setting. Each crystal was relaxed beforehand in r²SCAN+rVV10 in VASP. The learned potential PET-MAD ranked its faces and endings, and with D3 chose the arrangement, and but for magnetic metals and some other magnets set the film's thinning and inner displacements and each slab's far face, which DFT holds as they are. r²SCAN+rVV10 in our DFT code (PAW, 480 eV, dipole correction) relaxed up to 6 Å on each side of the interface, and the same atoms of each slab alone, for up to three pairs of endings. The values are those of the pair with the highest work of separation less the cost of its two cuts, which is the potential's less what the bare slabs gain in DFT. Band edges are those of the unstrained bulk crystals in HSE06, plus any spin–orbit shift from r²SCAN in VASP, lined up by the atoms' potentials in each slab's middle, and followed to the interface along any field there.", "check_against_measurements": {"summary": "The valence offsets were compared with published measurements on 103 pairs, whatever face was measured, and the conduction offsets on 40, many of them derived from measured gaps. They were 0.91 and 0.93 eV off (root mean square). Half of the valence offsets were within 0.38 eV, but 19 missed by over 1 eV, and the worst by 3.9 eV. Sorted afterwards, those with a face that is said to be made neutral by a partly filled plane, or with a warning of a field, did no better than predicting no change, and those with a gap of over 6 eV were about 1.2 eV off. The work and the dipole are unchecked. About a fifth of the library was added after this comparison: most of its magnets, ordered alloys and semimetals, every crystal of over 24 atoms, and those with Pr, Nd or a noble gas.", "properties": {"valence offset": {"bar": "missed, with a mean error in a change of 0.92 eV, against a bar of 0.35 and 1.76 for predicting no change", "least_change_taken_as_resolved": "0.95 eV"}, "conduction offset": {"bar": "missed, with a mean error in a change of 0.70 eV, against a bar of 0.35 and 1.42 for predicting no change", "least_change_taken_as_resolved": "0.95 eV"}}}, "known_limit": "Our DFT code often warns that a k-mesh, which is shifted off Γ, lacks the crystal's symmetry. For 107 bulk crystals with that warning, the HSE06 gaps were within 0.1 eV of VASP's. Its effect on the slabs is untested.", "warnings": ["Spin–orbit coupling may close or invert As₂Te₃'s gap, which these edges don't allow for, so they may be out by a few tenths of an eV.", "Nothing tests how far the two crystals would react in time, or whether this interface could be grown. Other faces, endings or oxygen contents can give very different values."], "substrate": {"formula": "Sr2PdO3", "space_group": "Immm", "lattice_lengths_A": [3.518, 3.992, 12.779], "face": "(001)", "cells_in_the_ending": 1, "outer_planes_before_relaxing": "SrO, PdO at 2.0 Å", "on_the_relaxed_bare_face": "each element's outermost atom lies at a depth of 0.0 Å for O, 0.2 Å for Sr and 2.0 Å for Pd", "hse06_gap_eV": 2.03, "r2scan_rvv10_gap_without_spin_orbit_coupling_eV": 0.57, "spin_orbit_coupling_included": true, "bare_ionisation_energy_eV": 3.9, "bare_electron_affinity_eV": 1.87}, "film": {"formula": "As2Te3", "space_group": "C2/m", "lattice_lengths_A": [14.653, 4.022, 10.022], "face": "(001)", "cells_in_the_ending": 1, "outer_planes_before_relaxing": "As, Te at 1.0 Å, Te at 1.5 Å, As at 3.0 Å", "on_the_relaxed_bare_face": "each element's outermost atom lies at a depth of 0.0 Å for As and 0.8 Å for Te", "note": "The lattice lengths are the unstrained crystal's, and the bare levels the strained film's.", "hse06_gap_eV": 0.67, "r2scan_rvv10_gap_without_spin_orbit_coupling_eV": 0.57, "spin_orbit_coupling_included": true, "bare_ionisation_energy_eV": 4.86, "bare_electron_affinity_eV": 4.2}, "fit": "2 cells of As₂Te₃(001) on 4 of Sr₂PdO₃(001), with [010] along [010], in 56.2 Å² and 156 atoms; the film is strained by −0.7% and −4.0% in the plane and +1.6% along its normal", "values": {"valence_offset_eV": 0.95, "conduction_offset_eV": -0.41, "work_of_separation_J_per_m2": 0.46, "shortest_distance_across_A": 1.95, "interface_dipole_eV": 1.92, "alignment": "straddling (type I), with the lower conduction edge in As₂Te₃ and the higher valence edge in As₂Te₃"}, "standard_errors": {}, "definitions": {"valence_offset_eV": "The film's valence edge less the substrate's.", "conduction_offset_eV": "The film's conduction edge less the substrate's.", "work_of_separation_J_per_m2": "The energy to part the interface into two relaxed slabs, with the film still strained.", "shortest_distance_across_A": "The shortest distance between an atom of the substrate and one of the film.", "interface_dipole_eV": "How far joining raises the film's levels against the substrate's, from where a common vacuum level puts them."}, "search": ["the learned potential PET-MAD, with D3's dispersion, relaxed 32 placings, and has a work of separation of 0.54 J/m² for this one", "Sr₂PdO₃ ends, before relaxing and in one cell of its face, in SrO, PdO at 2.0 Å", "As₂Te₃ ends, before relaxing and in one cell of its face, in As, Te at 1.0 Å, Te at 1.5 Å, As at 3.0 Å"], "other_endings": [], "bonding": "shortest distance across 1.95 Å (As–O, the film's atom first); contacts within 1.17 times their covalent radii and 0.7 Å of both atoms' shortest: As–O 1.8 per nm² at 1.95 Å, As–Sr 3.6 per nm² at 3.22–3.60 Å, Te–Sr 3.6 per nm² at 3.51 Å", "structure": {"cell_A": [[0.0, 3.992, 0.0], [-14.073, 0.0, 0.0], [0.0, 0.0, 69.12]], "symbols": "O Sr Pd O Sr O O Sr Pd O Sr O O Sr Pd O Sr O O Sr Pd O Sr O O Sr Pd O Sr O O Sr Pd O Sr O O Sr Pd O Sr O O Sr Pd O Sr O O Sr Pd O Sr O O Sr Pd O Sr O O Sr Pd O Sr O O Sr Pd O Sr O O Sr Pd O Sr O O Sr Pd O Sr O O Sr Pd O Sr O O Sr Pd O Sr O As Te Te As Te Te As Te Te As As Te Te As Te Te As Te Te As As Te Te As Te Te As Te Te As As Te Te As Te Te As Te Te As As Te Te As Te Te As Te Te As As Te Te As Te Te As Te Te As", "substrate_atoms": 96, "positions_from_the_learned_potential_A": [[-8.79, 2.0, 7.31], [-7.04, 3.99, 7.45], [-8.79, 1.99, 9.35], [-8.8, 3.99, 9.27], [-10.56, 3.99, 11.22], [-8.79, 1.99, 11.4], [-10.56, 3.99, 13.68], [-8.8, 2.0, 13.85], [-10.56, 3.99, 15.73], [-10.56, 2.0, 15.73], [-8.8, 2.0, 17.61], [-10.56, 3.99, 17.78], [-8.8, 2.0, 20.07], [-7.04, 0.0, 20.24], [-8.8, 2.0, 22.12], [-8.8, 3.99, 22.12], [-10.56, 3.99, 24.0], [-8.8, 2.0, 24.17], [-10.6, 3.98, 26.43], [-8.79, 1.98, 26.62], [-10.61, 3.96, 28.48], [-10.46, 1.97, 28.55], [-8.76, 2.0, 30.43], [-7.06, 3.97, 30.47], [-5.28, 2.0, 7.31], [-3.52, 3.99, 7.45], [-5.28, 1.99, 9.35], [-5.28, 3.99, 9.27], [-7.04, 3.99, 11.22], [-5.28, 1.99, 11.4], [-7.04, 3.99, 13.68], [-5.28, 2.0, 13.85], [-7.04, 3.99, 15.73], [-7.04, 2.0, 15.73], [-5.28, 2.0, 17.61], [-7.04, 3.99, 17.78], [-5.28, 2.0, 20.07], [-3.52, 0.0, 20.24], [-5.28, 2.0, 22.12], [-5.28, 3.99, 22.12], [-7.04, 3.99, 24.0], [-5.28, 2.0, 24.17], [-7.03, 3.99, 26.42], [-5.28, 2.0, 26.61], [-7.02, 3.98, 28.46], [-7.06, 1.99, 28.55], [-5.31, 2.04, 30.38], [-3.58, 0.02, 30.48], [-1.76, 2.0, 7.31], [-0.0, 3.99, 7.45], [-1.76, 1.99, 9.35], [-1.77, 3.99, 9.27], [-3.52, 3.99, 11.22], [-1.76, 1.99, 11.4], [-3.52, 3.99, 13.68], [-1.76, 2.0, 13.85], [-3.52, 3.99, 15.73], [-3.52, 2.0, 15.73], [-1.76, 2.0, 17.61], [-3.52, 3.99, 17.78], [-1.76, 2.0, 20.07], [-0.0, 0.0, 20.24], [-1.76, 2.0, 22.12], [-1.76, 3.99, 22.12], [-3.52, 3.99, 24.0], [-1.76, 2.0, 24.17], [-3.52, 0.01, 26.42], [-1.77, 2.01, 26.65], [-3.59, 0.02, 28.47], [-3.46, 2.01, 28.53], [-1.92, 1.98, 30.47], [-0.09, 0.19, 30.76], [-12.31, 2.0, 7.31], [-10.56, 3.99, 7.45], [-12.31, 1.99, 9.35], [-12.32, 3.99, 9.27], [-0.0, 3.99, 11.22], [-12.31, 1.99, 11.4], [-14.07, 3.99, 13.68], [-12.31, 2.0, 13.85], [-14.07, 3.99, 15.73], [-14.07, 2.0, 15.73], [-12.31, 2.0, 17.61], [-14.07, 3.99, 17.78], [-12.31, 2.0, 20.07], [-10.56, 0.0, 20.24], [-12.31, 2.0, 22.12], [-12.31, 3.99, 22.12], [-14.07, 3.99, 24.0], [-12.31, 2.0, 24.17], [-0.01, 0.02, 26.54], [-12.31, 2.0, 26.65], [-0.02, 0.06, 28.57], [-14.04, 2.06, 28.75], [-12.15, 1.91, 30.45], [-10.6, 3.95, 30.5], [-6.16, 1.34, 61.81], [-10.73, 3.32, 61.0], [-7.17, 3.33, 60.32], [-11.48, 1.33, 58.99], [-9.0, 1.32, 57.86], [-12.45, 3.32, 57.2], [-9.95, 3.33, 56.07], [-7.33, 3.27, 54.6], [-10.84, 1.31, 54.12], [-8.42, 1.29, 53.09], [-12.2, 3.35, 51.8], [-9.78, 3.33, 50.78], [-6.24, 3.37, 50.29], [-10.66, 1.31, 48.82], [-8.17, 1.3, 47.67], [-11.66, 3.34, 47.07], [-9.18, 3.33, 45.93], [-6.55, 3.27, 44.45], [-10.06, 1.31, 43.97], [-7.64, 1.29, 42.94], [-11.43, 3.35, 41.66], [-9.0, 3.33, 40.64], [-12.5, 1.37, 40.14], [-9.88, 1.31, 38.67], [-7.38, 1.32, 37.58], [-10.86, 3.27, 36.91], [-8.36, 3.27, 35.86], [-5.56, 3.31, 34.7], [-9.1, 1.3, 33.83], [-6.56, 1.31, 33.24], [-13.2, 3.33, 61.81], [-3.69, 1.32, 61.0], [-0.13, 1.34, 60.32], [-4.44, 3.32, 58.99], [-1.96, 3.32, 57.86], [-5.41, 1.33, 57.2], [-2.92, 1.33, 56.07], [-0.29, 1.27, 54.6], [-3.8, 3.31, 54.12], [-1.38, 3.29, 53.09], [-5.17, 1.36, 51.8], [-2.74, 1.33, 50.78], [-13.28, 1.37, 50.29], [-3.62, 3.3, 48.82], [-1.14, 3.3, 47.67], [-4.62, 1.34, 47.07], [-2.14, 1.33, 45.93], [-13.59, 1.27, 44.45], [-3.02, 3.31, 43.97], [-0.6, 3.29, 42.94], [-4.39, 1.36, 41.66], [-1.97, 1.33, 40.64], [-5.46, 3.37, 40.14], [-2.84, 3.3, 38.67], [-0.35, 3.36, 37.46], [-3.74, 1.35, 36.89], [-1.2, 1.43, 35.62], [-12.62, 1.23, 34.28], [-2.12, 3.41, 33.64], [-13.78, 3.56, 32.53]], "relaxed_positions_A": [[-8.79, 2.0, 7.31], [-7.04, 3.99, 7.45], [-8.79, 1.99, 9.35], [-8.8, 3.99, 9.27], [-10.56, 3.99, 11.22], [-8.79, 1.99, 11.4], [-10.56, 3.99, 13.68], [-8.8, 2.0, 13.85], [-10.56, 3.99, 15.73], [-10.56, 2.0, 15.73], [-8.8, 2.0, 17.61], [-10.56, 3.99, 17.78], [-8.8, 2.0, 20.07], [-7.04, 0.0, 20.24], [-8.8, 2.0, 22.12], [-8.8, 3.99, 22.12], [-10.56, 3.99, 24.0], [-8.8, 2.0, 24.17], [-10.6, 3.98, 26.43], [-8.77, 1.98, 26.61], [-10.61, 3.96, 28.48], [-10.42, 1.96, 28.54], [-8.74, 2.0, 30.43], [-7.08, 3.97, 30.49], [-5.28, 2.0, 7.31], [-3.52, 3.99, 7.45], [-5.28, 1.99, 9.35], [-5.28, 3.99, 9.27], [-7.04, 3.99, 11.22], [-5.28, 1.99, 11.4], [-7.04, 3.99, 13.68], [-5.28, 2.0, 13.85], [-7.04, 3.99, 15.73], [-7.04, 2.0, 15.73], [-5.28, 2.0, 17.61], [-7.04, 3.99, 17.78], [-5.28, 2.0, 20.07], [-3.52, 0.0, 20.24], [-5.28, 2.0, 22.12], [-5.28, 3.99, 22.12], [-7.04, 3.99, 24.0], [-5.28, 2.0, 24.17], [-7.06, 3.99, 26.41], [-5.27, 2.0, 26.61], [-7.09, 3.98, 28.47], [-6.94, 1.99, 28.52], [-5.29, 2.03, 30.38], [-3.56, 0.03, 30.47], [-1.76, 2.0, 7.31], [-0.0, 3.99, 7.45], [-1.76, 1.99, 9.35], [-1.77, 3.99, 9.27], [-3.52, 3.99, 11.22], [-1.76, 1.99, 11.4], [-3.52, 3.99, 13.68], [-1.76, 2.0, 13.85], [-3.52, 3.99, 15.73], [-3.52, 2.0, 15.73], [-1.76, 2.0, 17.61], [-3.52, 3.99, 17.78], [-1.76, 2.0, 20.07], [0.0, 0.0, 20.24], [-1.76, 2.0, 22.12], [-1.76, 3.99, 22.12], [-3.52, 3.99, 24.0], [-1.76, 2.0, 24.17], [-3.51, 0.01, 26.41], [-1.77, 2.02, 26.63], [-3.55, 0.02, 28.46], [-3.45, 2.02, 28.52], [-1.9, 2.0, 30.46], [-0.1, 0.17, 30.76], [-12.31, 2.0, 7.31], [-10.56, 3.99, 7.45], [-12.31, 1.99, 9.35], [-12.32, 3.99, 9.27], [-0.0, 3.99, 11.22], [-12.31, 1.99, 11.4], [-14.07, 3.99, 13.68], [-12.31, 2.0, 13.85], [-14.07, 3.99, 15.73], [-14.07, 2.0, 15.73], [-12.31, 2.0, 17.61], [-14.07, 3.99, 17.78], [-12.31, 2.0, 20.07], [-10.56, 0.0, 20.24], [-12.31, 2.0, 22.12], [-12.31, 3.99, 22.12], [-14.07, 3.99, 24.0], [-12.31, 2.0, 24.17], [-0.02, 0.02, 26.54], [-12.29, 2.0, 26.65], [-0.07, 0.06, 28.57], [-13.95, 2.05, 28.71], [-12.13, 1.9, 30.46], [-10.61, 3.93, 30.5], [-6.08, 1.33, 61.81], [-10.65, 3.31, 61.01], [-7.09, 3.33, 60.33], [-11.4, 1.32, 59.0], [-8.92, 1.31, 57.86], [-12.37, 3.31, 57.21], [-9.88, 3.32, 56.08], [-7.25, 3.26, 54.6], [-10.76, 1.31, 54.12], [-8.34, 1.28, 53.09], [-12.13, 3.34, 51.81], [-9.71, 3.32, 50.79], [-6.17, 3.36, 50.29], [-10.58, 1.3, 48.82], [-8.1, 1.3, 47.68], [-11.58, 3.33, 47.08], [-9.1, 3.32, 45.93], [-6.48, 3.26, 44.45], [-9.99, 1.31, 43.97], [-7.56, 1.28, 42.94], [-11.35, 3.34, 41.66], [-8.93, 3.32, 40.64], [-12.43, 1.36, 40.15], [-9.8, 1.3, 38.67], [-7.33, 1.3, 37.54], [-10.83, 3.28, 36.96], [-8.37, 3.25, 35.86], [-5.61, 3.27, 34.73], [-9.14, 1.29, 33.84], [-6.6, 1.27, 33.22], [-13.12, 3.33, 61.81], [-3.61, 1.31, 61.01], [-0.06, 1.33, 60.33], [-4.36, 3.31, 59.0], [-1.88, 3.31, 57.86], [-5.33, 1.32, 57.21], [-2.84, 1.32, 56.08], [-0.22, 1.27, 54.6], [-3.73, 3.3, 54.12], [-1.3, 3.28, 53.09], [-5.09, 1.35, 51.81], [-2.67, 1.32, 50.79], [-13.2, 1.36, 50.29], [-3.55, 3.3, 48.82], [-1.06, 3.29, 47.68], [-4.55, 1.34, 47.08], [-2.06, 1.32, 45.93], [-13.51, 1.27, 44.45], [-2.95, 3.3, 43.97], [-0.53, 3.28, 42.94], [-4.32, 1.35, 41.66], [-1.89, 1.32, 40.64], [-5.39, 3.36, 40.15], [-2.77, 3.3, 38.67], [-0.31, 3.36, 37.43], [-3.7, 1.33, 36.93], [-1.21, 1.42, 35.65], [-12.66, 1.25, 34.29], [-2.17, 3.4, 33.67], [-13.81, 3.53, 32.56]], "largest_force_eV_per_A": 0.037}, "run_times": ["structure search with the learned potential PET-MAD and D3 (156 atoms): 368 s on 16 vCPUs (Intel Xeon).", "r²SCAN+rVV10 potentials and edges of a bulk crystal in our DFT code, 2 runs (6 to 10 atoms): 5 to 6 s each on 16 vCPUs (AMD EPYC).", "HSE06 band edges of a bulk crystal in our DFT code, 2 runs (6 to 10 atoms): 12 to 19 s each on 16 vCPUs (AMD EPYC).", "r²SCAN+rVV10 relaxation of a slab in our DFT code, 3 runs (60 to 156 atoms): 129 to 1,059 s each on 16 vCPUs (Intel Xeon).", "r²SCAN+rVV10 single point of a slab in our DFT code, 3 runs (60 to 156 atoms): 69 to 759 s each on 16 vCPUs (Intel Xeon)."]}